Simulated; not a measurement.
{"property": "structure and energy of a dislocation's core", "host": "Ge", "host_structure": "diamond-cubic", "dislocation": "Frank partial of interstitial type", "burgers_vector": "1/3⟨111⟩, 3.28 Å long", "line": "⟨110⟩", "fault_plane": "{111}", "form": "5/7 ring, with every atom fourfold (rings as seen along the line)", "series": "The Frank partial of interstitial type by host and by form, and the dislocations of Ge.", "cell": "A periodic cell of 312 atoms, 8.0 Å long along the line, has two straight dislocations of opposite sign, joined by a ribbon of extrinsic stacking fault. Each lies 20 Å from the nearest other, and the cell was strained to cancel its mean stress, except along the line.", "method": "Plane-wave PAW DFT, at 0 K, with no vibrations or spin–orbit coupling. Every run has a cutoff of 330 eV (the middle of its fade, and below the program's default for many elements), with the DFT code's larger frozen core for Ge, and Gaussian smearing of 0.01 eV. r²SCAN relaxed the structures, at its own lattice. The values in HSE06 and a dielectric-dependent r²SCAN hybrid (5.6% exact exchange, which is 1/ε∞ in r²SCAN) are single points on those. Each supercell's energy follows the DFT code's search for lower electronic states, magnetic ones included. Forces are under 0.005 eV/Å on a 1×1×2 k-mesh that is shifted by a quarter step. The final energies and bands are on Γ-centred meshes, of 1×1×6 in r²SCAN, and 1×1×4 in HSE06 and the dielectric-dependent r²SCAN hybrid.", "search": "Classical potentials, fitted to other crystals of this sort or to this one, relaxed 7854 starts from elasticity, some after heating. DFT relaxed 3 of their low or well-known forms. The learned potential PET-MAD then relaxed 160 random leaps from the lowest, and DFT relaxed 1 of its other forms. Only neutral cells of this period were tried.", "definition": "Energies are for each Å of one dislocation, as the mean of the two. The excess is over the same atoms in the perfect crystal, and depends on this cell. The core's energy is that less the array's anisotropic elastic energy and the fault's, such that a lone dipole of width d along x has 2 E_core + 2 K ln(d/b) + γd. So it depends on the choice of b as the core's radius. The excess volume is the cell's over the crystal's for the same atoms, at the crystal's length along the line.", "known_errors": "This kind of calculation missed its check against measurements. Only 4 of 11 HSE06 level depths were within a factor of 1.5 (median error 61%), and those of partials in CdTe, ZnSe and GaN, which charge each other in these cells, were 680–850% too deep. r²SCAN matched 9 of 11 imaged forms, no better than guessing, missing AlN's edge and GaN's mixed core. Two spacings in CdTe were 1% and 11% too wide. Energies and bond lengths are unchecked. For the lowest forms of 12 partials and Lomer dislocations, a cell with 1.8 times the atoms changed the core's energy by 0.005 eV/Å (2%) on average, and the array's HSE06 gap by 0.05 eV (5%). Split and metallic cores can change several times as much. In 19 random cases, twice as many leaps from another seed found a lower form twice, by up to 0.015 eV/Å (4%), and once missed the first search's, by 0.07 eV/Å (12%). In 58 tests of r²SCAN, PBEsol and RPBE on small cells, these settings gave forces within 0.5% of those at 600 eV with the default cores.", "doubts": ["Some of these results are doubtful; see the notes after them."], "excess_energy_eV_per_ang": {"r²SCAN": 0.947, "HSE06": 0.957, "dielectric-dependent r²SCAN hybrid": 0.973}, "agreement": "They span 0.026 eV/Å, or 3% of their mean size.", "in_r²SCAN": {"core_energy_eV_per_ang": 0.666, "elastic_energy_eV_per_ang": 0.237, "prefactor_K_eV_per_ang": 0.376, "fault_energy_mJ_per_m2": 70, "excess_volume_ang3_per_ang": 1.8, "crystal": {"lattice_ang": {"a": 5.678}, "stiffness_GPa": {"C11": 126, "C12": 44, "C44": 67}}}, "Kohn_Sham_levels": {"about": "In eV above the perfect crystal's valence edge, as the potential at the atoms farthest from the cores places it, and at the mesh's k-points. They include the shifts from the array's strain and its fault. Where has_gap is false, bands overlap or are partly filled. bands has up to four filled and four empty ones that reach into the gap (in a magnetic cell each is one spin's), each as its lowest and highest level, its filling, and at its end nearest mid-gap its shares within 2.3 bonds of each core (where an even spread gives 0.11).", "r²SCAN": {"crystal's_gap": 0.34, "highest_filled_level": 0.04, "lowest_empty_level": 0.03, "has_gap": false}, "HSE06": {"crystal's_gap": 0.77, "highest_filled_level": 0.1, "lowest_empty_level": 0.32, "has_gap": true, "bands": [[-0.39, 0.1, 1.0, 0.12, 0.12], [0.32, 1.0, 0.0, 0.18, 0.18], [0.53, 1.0, 0.0, 0.16, 0.16], [0.66, 1.04, 0.0, 0.06, 0.06], [0.7, 1.04, 0.0, 0.23, 0.25]]}, "dielectric-dependent r²SCAN hybrid": {"crystal's_gap": 0.59, "highest_filled_level": 0.08, "lowest_empty_level": 0.18, "has_gap": true}}, "structure_in_r²SCAN": {"about": "z is along the line, and y normal to {111}. The atoms nearest to a core are given as element, x, y and z in Å from its middle, and Löwdin charge in e (less the cell's mean). Atoms count as bonded within 1.2 times the crystal's bond.", "cell_ang": [[20.97, -21.23, 0.0], [21.1, 21.23, -0.01], [0.0, 0.0, 8.03]], "one of the two cores": {"period_ang": 4.02, "in_8.03_ang_of_line": {"rings_of_3_4_5_or_7_atoms": {"5": 4, "7": 6}, "atoms_without_their_four_usual_neighbours": {}}, "shortest_and_longest_bonds_ang": {"Ge–Ge": [2.36, 2.67]}, "least_and_greatest_bond_angle_deg": [87, 132], "least_and_greatest_Voronoi_volume_percent_over_the_crystal's": [-11.7, 11.3], "atoms": ["Ge 0.40 -0.38 7.53 -0.02", "Ge 0.40 -0.38 3.52 -0.02", "Ge 0.95 0.96 1.58 -0.02", "Ge 0.95 0.96 5.59 -0.02", "Ge -1.75 -1.22 6.59 0.00", "Ge -1.75 -1.22 2.58 0.00", "Ge -2.85 -0.15 4.50 0.01", "Ge -2.85 -0.16 0.48 0.01", "Ge 2.15 -2.12 7.75 -0.03", "Ge 2.15 -2.12 3.74 -0.03", "Ge 3.34 0.73 5.70 0.00", "Ge 3.34 0.73 1.68 0.00", "Ge 0.73 3.37 1.91 0.01", "Ge 0.73 3.37 5.92 0.01", "Ge -2.71 2.49 4.14 0.00", "Ge -2.71 2.49 0.13 0.00", "Ge 3.41 -1.63 1.74 0.00", "Ge 3.41 -1.63 5.75 0.00", "Ge -0.55 3.90 3.94 0.00", "Ge -0.55 3.90 7.96 0.00", "Ge -1.65 -3.77 6.25 0.01", "Ge -1.65 -3.77 2.24 0.01", "Ge 4.35 1.56 7.73 -0.01", "Ge 4.35 1.56 3.71 -0.01"]}}, "notes_on_the_results": {"doubts": ["In r²SCAN this cell has little or no gap, so its energy and structure may depend on the few k-points along the line, and a hybrid's gap or moments there can be false.", "The DFT code warned of gap_may_close in the dielectric-dependent r²SCAN hybrid."]}, "run_times": ["r²SCAN relaxations of a clean dipole's atoms and cell, in the DFT code, 4 runs (312 atoms): 455 to 523 s each on 16 vCPUs (AMD EPYC).", "r²SCAN band edges of a clean dipole, in the DFT code, 2 runs (312 atoms): 39 to 56 s each on 16 vCPUs (AMD EPYC).", "r²SCAN band edges of a clean dipole, in the DFT code (312 atoms): 22 s on one H200.", "r²SCAN single point of a clean dipole, with a search for lower electronic states, in the DFT code (312 atoms): 324 s on 16 vCPUs (AMD EPYC).", "HSE06 single point of a clean dipole, with a search for lower electronic states, in the DFT code (312 atoms): 31 s on one H200.", "dielectric-dependent r²SCAN hybrid single point of a clean dipole, with a search for lower electronic states, in the DFT code (312 atoms): 39 s on one H200.", "r²SCAN relaxations of the stacking fault alone, in the DFT code (14 atoms): 41 s on 8 vCPUs (AMD EPYC).", "a search for other forms of the cores, with the learned potential PET-MAD (312 atoms): 526 s on 16 vCPUs (AMD EPYC).", "r²SCAN single point of the perfect supercell, with a search for lower electronic states, in the DFT code (288 atoms): 203 s on 16 vCPUs (AMD EPYC).", "HSE06 single point of the perfect supercell, with a search for lower electronic states, in the DFT code (288 atoms): 20 s on one H100.", "dielectric-dependent r²SCAN hybrid single point of the perfect supercell, with a search for lower electronic states, in the DFT code (288 atoms): 26 s on one H100."]}